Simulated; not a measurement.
{"property": "local vibrational modes of a defect", "host": "monoclinic HfO₂", "formula": "HfO2", "defect": "Nb on a site of Hf paired with an interstitial N", "symbol": "Nb_Hf–N_i", "charge": "+4", "space_group_of_the_host": "P2_1/c", "series": ["Local modes of an interstitial N paired with another defect, in monoclinic HfO₂", "Local modes of Nb_Hf–N_i in monoclinic HfO₂, by charge", "Local modes of Nb_Hf–N_i(+4) across hosts"], "method": "Every value is calculated by DFT, and not measured, in the plane-wave PAW program VASP 6.6.1, and is in the meta-GGA r²SCAN unless it's under another method's name. The cell has 96 sites, on the lattice of r²SCAN in our DFT code, with one mean-value k-point, a cutoff of 500 eV and the PAW files Hf_sv_GW, N_GW_new, Nb_sv_GW and O_GW_new. Its charge has a uniform background, and its forces no correction for that. Each run began with a rough one in PBEsol, from neutral atoms, whose mismatch in charge can set off a BRMIX warning there. The form and spin that it starts from were the lowest at this charge in HSE06, in a search of many sites, shapes and spins in our DFT code, on an earlier build, in which this charge is stable for some Fermi levels. That leaves out states whose carrier spreads into the host's bands. Such a search misses a lower form in about 4% of cases. r²SCAN relaxed that start, and moved the light atom (N#1) by ±0.02 Å along three axes. The other force constants began as the perfect supercell's in r²SCAN, with guessed springs for new bonds. Those that a local mode needs were then calculated, by further moves along it, until at least 95% of it lay along calculated moves. That analysis is by our own code. To compare methods, the screened hybrid HSE06 and the GGAs PBEsol and RPBE were each set to relax the defect in that cell, and to move it there along the highest of those modes, up to three (only the highest of a degenerate set), allowing for a small change in their shape. All keep that one lattice. Each method's own would change its values. There is no dispersion term, spin–orbit coupling, temperature or zero-point expansion of the lattice.", "lab_check": "For modes of heavier atoms, r²SCAN passed a check against 45 measured lines in semiconductors, with none in an oxide. It found no mode for one. Its harmonic values of the rest were 2.0% off on average and 9% at worst, and its changes between defects in one host were 8% off, with the right sign in 269 of the 270 that were over 3%. HSE06 was about 2% off, and PBEsol and RPBE 3 to 4% too low. Over both H and heavier atoms, 45 isotope shifts were 4.6% off. Most of the measured lines were read in abstracts, reviews and tables, and no mode in a gap of the host's bands was among them.", "known_error": "In 95 defects in oxides, nitrides and other crystals with wide gaps, a cell of about twice this size changed local modes by 0.5% on average and 2.6% at most, but for one that relaxed otherwise. A 2×2×2 k-mesh changed those of about 120 defects by 0.2% on average and 3% at most. Harder PAW files at 950 eV changed 115 defects' modes by 0.5% on average and 7% at most. Moving every atom changed three defects' by at most 0.2%. A mode near a band's edge can count as local in one cell and not in another, and one can be missed if it's weakly localised, above all in a gap, or if it lies mostly on a displaced neighbour. Under 1,000 cm⁻¹ HSE06's values, which come from its forces, are now and then rough. ", "definitions": "A local mode here lies outside the perfect crystal's phonon bands (over 1% above their top, or in a gap and 2.5% clear of them), and has at least 30% of its kinetic energy on the light atoms and their neighbours. The defect's other atoms may have modes of their own, which are given apart, and only where they were calculated and lie over 2% above the bands. The point group is that of the atoms within about 3 Å of the defect, to 0.05 Å. Modes that it makes degenerate are given as one, at their mean, since the cell's shape and its k-points can split them, and can lower the point group too. Wavenumbers are harmonic unless they're called anharmonic, and are for each element's commonest isotope. Whether a mode shows in infrared absorption or Raman scattering isn't calculated. A light atom's force constants and own wavenumbers are with every other atom held, along its three principal axes, and aren't lines of a spectrum. Its quartiles are those of the wavenumbers among which its kinetic energy along that axis is shared once all atoms move. Inside the host's bands these are rough, since they rest mostly on the perfect crystal's force constants, and are no sharp lines. A small v is a vacancy.", "structure_in_r²SCAN": {"shape": "One Nb lies between the sites, with 6 O at 1.89 to 2.24 Å and 1 N at 2.36 Å. One N lies 0.98 Å from a 7-fold site of Hf, with 3 O at 1.40 to 1.44 Å, 1 Nb at 2.36 Å and 2 Hf at 2.83 to 2.87 Å. Those two atoms are 2.36 Å apart.", "point_group": "C1", "atoms_Å": {"N#1": "0.000 0.000 0.000", "O#2": "-0.853 0.432 -1.016", "O#3": "1.071 0.934 -0.112", "O#4": "0.588 -1.264 -0.363", "Nb#5": "-1.143 -0.221 2.055", "Hf#6": "2.431 -0.448 -1.371", "Hf#7": "0.130 2.232 -1.802", "O#8": "-2.168 -1.002 0.670"}, "largest_force_left_eV/Å": 0.009}, "electrons_in_r²SCAN": {"net_spin_μB": 0, "least_gap_within_one_spin_at_the_k_point_eV": 3.56, "energies_of_other_net_spins_above_it_unrelaxed_eV": {"2 μB": 3.89}}, "top_of_the_host's_phonon_bands_in_r²SCAN": "820 cm⁻¹, from the force constants of a perfect cell of 144 sites. Those lack the long-range field of the longest longitudinal optical waves, which may lie higher, or in a gap. Without that field a gap among the optical bands can also close, and a mode in it then isn't listed.", "local_modes": [{"r²SCAN_wavenumber_cm⁻¹": 1009, "degeneracy": 1, "lies": "23% above the host's phonon bands", "shares_of_its_kinetic_energy": {"N#1": 0.72, "O#2": 0.12, "O#3": 0.08, "O#4": 0.07}, "moves_for_a_longest_of_1": {"N#1": "0.38 0.14 -0.91", "O#2": "0.06 -0.13 0.36", "O#3": "-0.20 -0.14 0.19", "O#4": "-0.14 0.16 0.21"}, "changes_of_bonds_with_those_moves": {"N#1–O#2": -0.82, "N#1–O#3": -0.71, "N#1–O#4": -0.51, "N#1–Nb#5": 1.01, "N#1–Hf#6": -0.75, "N#1–Hf#7": -0.7}, "isotopes_in_r²SCAN": [{"change": "¹⁵N in place of ¹⁴N at N#1", "wavenumber_cm⁻¹": 985, "shift_cm⁻¹": -24.2}], "by_method_cm⁻¹": {"r²SCAN": 1009, "HSE06": 1060, "PBEsol": 988, "RPBE": 981}, "methods'_range_as_%_of_their_mean": 7.8}, {"r²SCAN_wavenumber_cm⁻¹": 860, "degeneracy": 1, "lies": "5% above the host's phonon bands, but so near them that the longest longitudinal optical waves, which the cell lacks, may reach it", "shares_of_its_kinetic_energy": {"N#1": 0.49, "O#2": 0.18, "O#8": 0.07, "O#4": 0.05, "O#3": 0.03}, "moves_for_a_longest_of_1": {"N#1": "0.90 0.29 0.32", "O#2": "-0.46 -0.13 -0.31", "O#3": "-0.19 -0.02 0.10", "O#4": "-0.21 -0.20 -0.11", "O#8": "-0.21 -0.10 -0.27"}, "changes_of_bonds_with_those_moves": {"N#1–O#2": 1.15, "N#1–O#3": -1.0, "N#1–Nb#5": 0.2, "N#1–Hf#6": -0.59}, "isotopes_in_r²SCAN": [{"change": "¹⁵N in place of ¹⁴N at N#1", "wavenumber_cm⁻¹": 848, "shift_cm⁻¹": -12.7}, {"change": "¹⁸O in place of ¹⁶O at O#2", "wavenumber_cm⁻¹": 853, "shift_cm⁻¹": -7.5}], "by_method_cm⁻¹": {"r²SCAN": 860, "HSE06": 946, "PBEsol": 848, "RPBE": 838}, "methods'_range_as_%_of_their_mean": 12.3}], "light_atoms_in_r²SCAN": [{"atom": "N#1", "neighbours_Å": {"O#2": 1.395, "O#3": 1.425, "O#4": 1.441, "Nb#5": 2.362, "Hf#6": 2.827, "Hf#7": 2.872}, "principal_axes": [{"axis": "-0.45 -0.13 0.88", "force_constant_eV/Å²": 41.2, "own_wavenumber_cm⁻¹": 895, "quartiles_cm⁻¹": [690, 1010, 1010]}, {"axis": "-0.85 -0.24 -0.47", "force_constant_eV/Å²": 27.4, "own_wavenumber_cm⁻¹": 729, "quartiles_cm⁻¹": [470, 820, 860]}, {"axis": "-0.27 0.96 0.01", "force_constant_eV/Å²": 22.5, "own_wavenumber_cm⁻¹": 660, "quartiles_cm⁻¹": [510, 710, 770]}]}], "bonds_by_method_Å": {"mean from N#1 to O#2, O#3 and O#4": {"r²SCAN": 1.42, "HSE06": 1.399, "PBEsol": 1.419, "RPBE": 1.43}}, "host_crystal": {"primitive_cell_Å": ["5.1136 0.0000 -0.0068", "0.0000 5.1816 0.0000", "-0.8647 0.0000 5.2237"], "supercell_matrices": {"96 sites": [[0, 0, -2], [2, 0, 1], [-1, -2, 0]]}}, "run_times": ["r²SCAN relaxation, force constants and local modes, in VASP, in the small cell (97 atoms): 4,864 s on 16 vCPUs (AMD EPYC).", "HSE06 relaxation and displacements, in VASP, in the small cell (97 atoms): 11,905 s on 32 vCPUs (AMD EPYC).", "PBEsol relaxation and displacements, in VASP, in the small cell (97 atoms): 837 s on 16 vCPUs (AMD EPYC).", "RPBE relaxation and displacements, in VASP, in the small cell (97 atoms): 1,515 s on 16 vCPUs (AMD EPYC).", "r²SCAN single point at another spin, in VASP, in the small cell (97 atoms): 299 s on 32 vCPUs (Intel Xeon)."]}